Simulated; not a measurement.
{"material": "P2₁/m HfTe₃(001) on R-3c AlF₃(11-20)", "family": "metals on semiconductors and insulators", "design": {"substrate": "AlF3", "film": "HfTe3", "fit": 1}, "method": "One abrupt interface between two stoichiometric slabs in vacuum, at 0 K, with the film strained to the substrate. Indices are on the axes of each space group's standard setting. Each crystal was relaxed beforehand in r²SCAN+rVV10 in VASP. The learned potential PET-MAD ranked its faces and endings, and with D3 chose the arrangement, and but for magnetic metals and some other magnets set the film's thinning and inner displacements and each slab's far face, which DFT holds as they are. r²SCAN+rVV10 in our DFT code (PAW, 480 eV, dipole correction) relaxed up to 6 Å on each side of the interface, and the same atoms of each slab alone, for up to three pairs of endings. The values are those of the pair with the highest work of separation less the cost of its two cuts, which is the potential's less what the bare slabs gain in DFT. Band edges are those of the unstrained bulk crystals in HSE06, plus any spin–orbit shift from r²SCAN in VASP, lined up by the atoms' potentials in each slab's middle, and followed to the interface along any field there.", "check_against_measurements": {"summary": "The barriers were compared with published measurements on 249 pairs, whatever face was measured and with a pair's two barriers related by its measured gap, and were 0.45 eV off for electrons and 0.53 for holes (root mean square), with the largest misses on wide gaps. Their differences between two substrates under one metal beat predicting none, though for electrons only narrowly without the gaps of over 5 eV, but those between two metals on one substrate didn't: they were 0.44 eV off against 0.38, though 70% of those measured at 0.2 eV or more had the right sign. The works were compared with those of 62 pairs, mostly from liquid drops on ceramics or glass and then raised by 28% (the median by which the solid metals' calculated surface energies exceed their liquids' measured surface tensions), and were 0.76 J/m² too high on average, most of all on nitrides, SiC and diamond, and their differences were worse than predicting none (1.04 against 0.54 J/m²). The dipole is unchecked. Where two metals' barriers were calculated to differ by 0.65 eV or more, the measured difference was typically a third of that, so a ranking of metals is the calculation's, and may not hold in real contacts. The 25 electron barriers that were calculated at 0.6 eV or less, with 1.5 eV or more for holes, were 0.5 eV too low on average. About a fifth of the library was added after this comparison: most of its magnets, ordered alloys and semimetals, every crystal of over 24 atoms, and those with Pr, Nd or a noble gas. Eleven electron barriers with those metals, seven of them Cr's, were then 0.77 eV off, or 0.43 without Cr on BN, which was 2.2 eV too low. Three more were stopped unfinished.", "properties": {"electron barrier": {"bar": "missed, with an error in a change of substrate of 0.63 eV, against a bar of 0.40 and 1.31 for predicting no change", "least_change_taken_as_resolved": "0.65 eV"}, "hole barrier": {"bar": "missed, with an error in a change of substrate of 0.80 eV, against a bar of 0.40 and 1.71 for predicting no change", "least_change_taken_as_resolved": "0.8 eV"}}, "failed": {"a barrier's change between two metals on one substrate": "an error of 0.44 eV, against a bar of 0.40 and 0.38 for predicting no change", "work of separation": "an error in a change of 1.04 J/m², against a bar of 0.45 and 0.54 for predicting no change"}}, "known_limit": "Against measurements of liquid metals on crystals with a gap, this method's works of separation did worse than predicting no change. They are those of ideal, clean faces, and can be many times the measured ones, above all on diamond, SiC and nitrides. Our DFT code often warns that a k-mesh, which is shifted off Γ, lacks the crystal's symmetry. For 107 bulk crystals with that warning, the HSE06 gaps were within 0.1 eV of VASP's. Its effect on the slabs is untested.", "warnings": ["Nothing tests how far the two crystals would react in time, or whether this interface could be grown. Other faces, endings or oxygen contents can give very different values."], "substrate": {"formula": "AlF3", "space_group": "R-3c", "lattice_lengths_A": [4.795, 4.795, 12.48], "face": "(11-20)", "cells_in_the_ending": 1, "outer_planes_before_relaxing": "F₂, F at 0.5 Å, Al₂ at 1.0 Å, F at 1.4 Å", "on_the_relaxed_bare_face": "each element's outermost atom lies at a depth of 0.0 Å for F and 1.4 Å for Al", "hse06_gap_eV": 10.75, "r2scan_rvv10_gap_without_spin_orbit_coupling_eV": 9.22, "spin_orbit_coupling_included": false, "bare_ionisation_energy_eV": 13.97, "bare_electron_affinity_eV": 3.22}, "film": {"formula": "HfTe3", "space_group": "P2_1/m", "lattice_lengths_A": [5.902, 3.93, 10.174], "face": "(001)", "cells_in_the_ending": 1, "outer_planes_before_relaxing": "Te₂, Hf at 1.7 Å, Te at 2.8 Å", "on_the_relaxed_bare_face": "each element's outermost atom lies at a depth of 0.0 Å for Te and 1.7 Å for Hf", "note": "The lattice lengths are the unstrained crystal's, and the bare levels the strained film's.", "bare_work_function_eV": 5.05}, "fit": "3 cells of HfTe₃(001) on 2 of AlF₃(11-20), with [1-10] along [2-201], in 69.1 Å² and 176 atoms; the film is strained by +1.7% and −2.3% in the plane and +0.3% along its normal", "values": {"electron_barrier_eV": 2.1, "hole_barrier_eV": 8.64, "work_of_separation_J_per_m2": 0.23, "shortest_distance_across_A": 3.42, "interface_dipole_eV": -0.28}, "standard_errors": {}, "definitions": {"electron_barrier_eV": "The substrate's conduction edge less the Fermi level.", "hole_barrier_eV": "The Fermi level less the substrate's valence edge.", "work_of_separation_J_per_m2": "The energy to part the interface into two relaxed slabs, with the film still strained.", "shortest_distance_across_A": "The shortest distance between an atom of the substrate and one of the film.", "interface_dipole_eV": "How far joining raises the film's levels against the substrate's, from where a common vacuum level puts them."}, "search": ["the learned potential PET-MAD, with D3's dispersion, relaxed 32 placings, and has a work of separation of 0.31 J/m² for this one", "AlF₃ ends, before relaxing and in one cell of its face, in F₂, F at 0.5 Å, Al₂ at 1.0 Å, F at 1.4 Å", "HfTe₃ ends, before relaxing and in one cell of its face, in Te₂, Hf at 1.7 Å, Te at 2.8 Å"], "other_endings": [], "bonding": "shortest distance across 3.42 Å (Te–F, the film's atom first); contacts within 1.17 times their covalent radii and 0.7 Å of both atoms' shortest: none", "structure": {"cell_A": [[0.395, 6.914, 0.0], [-9.994, 0.0, 0.0], [0.0, 0.0, 53.76]], "symbols": "F F F Al Al F F F F F F Al Al F F F F F F Al Al F F F F F F Al Al F F F F F F Al Al F F F F F F Al Al F F F F F F Al Al F F F F F F Al Al F F F F F F Al Al F F F F F F Al Al F F F F F F Al Al F F F F F F Al Al F F F F F F Al Al F F F F F F Al Al F F F F F F Al Al F F F F F F Al Al F F F Te Te Hf Te Te Hf Te Te Te Te Hf Te Te Hf Te Te Te Te Hf Te Te Hf Te Te Te Te Hf Te Te Hf Te Te Te Te Hf Te Te Hf Te Te Te Te Hf Te Te Hf Te Te", "substrate_atoms": 128, "positions_from_the_learned_potential_A": [[-1.77, 2.94, 7.45], [-3.38, 0.5, 7.63], [-2.17, 5.19, 8.49], [-2.55, 0.02, 8.97], [-2.27, 3.44, 8.93], [-2.35, 1.73, 9.57], [-3.82, 3.76, 9.75], [-0.57, 6.61, 9.75], [-3.14, 6.53, 10.37], [-1.23, 3.81, 10.31], [-9.88, 1.72, 10.81], [-9.77, 3.45, 11.27], [-0.02, 0.0, 11.28], [0.29, 5.18, 11.74], [-1.51, 0.34, 12.21], [-3.29, 3.12, 12.21], [-0.81, 3.11, 12.72], [-4.01, 0.34, 12.74], [-2.2, 5.19, 13.2], [-2.5, 0.0, 13.68], [-2.3, 3.46, 13.68], [-2.4, 1.73, 14.17], [-3.78, 3.81, 14.64], [-0.62, 6.56, 14.64], [-3.12, 6.56, 15.12], [-1.28, 3.81, 15.12], [0.1, 1.73, 15.6], [0.2, 3.46, 16.08], [-0.0, 0.0, 16.08], [0.3, 5.19, 16.56], [-1.48, 0.35, 17.04], [-3.32, 3.11, 17.04], [-0.82, 3.11, 17.52], [-3.98, 0.35, 17.52], [-2.2, 5.19, 17.99], [-2.5, 0.0, 18.48], [-2.3, 3.46, 18.48], [-2.4, 1.73, 18.96], [-3.78, 3.81, 19.43], [-0.62, 6.56, 19.43], [-3.12, 6.56, 19.92], [-1.28, 3.81, 19.92], [0.1, 1.73, 20.39], [0.2, 3.46, 20.87], [-0.0, 0.0, 20.87], [0.3, 5.19, 21.39], [-1.5, 0.35, 21.83], [-3.29, 3.1, 21.83], [-0.78, 3.12, 22.37], [-4.02, 0.34, 22.37], [-2.2, 5.18, 22.84], [-2.52, 0.01, 23.26], [-2.28, 3.44, 23.26], [-2.4, 1.73, 23.77], [-3.75, 3.84, 24.22], [-0.65, 6.53, 24.21], [-3.06, 6.62, 24.84], [-1.34, 3.75, 24.84], [0.1, 1.73, 24.98], [-4.78, 3.45, 25.57], [-5.05, 0.02, 25.56], [-4.7, 5.19, 26.07], [-0.74, 0.5, 27.0], [-4.1, 2.95, 27.01], [-6.76, 2.94, 7.45], [-8.38, 0.5, 7.63], [-7.17, 5.19, 8.49], [-7.54, 0.02, 8.97], [-7.26, 3.44, 8.93], [-7.35, 1.73, 9.57], [-8.81, 3.76, 9.75], [-5.57, 6.61, 9.75], [-8.14, 6.53, 10.37], [-6.23, 3.81, 10.31], [-4.88, 1.72, 10.81], [-4.78, 3.45, 11.27], [-5.02, 0.0, 11.28], [-4.71, 5.18, 11.74], [-6.51, 0.34, 12.21], [-8.29, 3.12, 12.21], [-5.8, 3.11, 12.72], [-9.0, 0.34, 12.74], [-7.2, 5.19, 13.2], [-7.5, 0.0, 13.68], [-7.3, 3.46, 13.68], [-7.4, 1.73, 14.17], [-8.78, 3.81, 14.64], [-5.62, 6.56, 14.64], [-8.12, 6.56, 15.12], [-6.28, 3.81, 15.12], [-4.9, 1.73, 15.6], [-4.8, 3.46, 16.08], [-5.0, 0.0, 16.08], [-4.7, 5.19, 16.56], [-6.48, 0.35, 17.04], [-8.31, 3.11, 17.04], [-5.82, 3.11, 17.52], [-8.98, 0.35, 17.52], [-7.2, 5.19, 17.99], [-7.5, 0.0, 18.48], [-7.3, 3.46, 18.48], [-7.4, 1.73, 18.96], [-8.78, 3.81, 19.43], [-5.62, 6.56, 19.43], [-8.12, 6.56, 19.92], [-6.28, 3.81, 19.92], [-4.9, 1.73, 20.39], [-4.8, 3.46, 20.87], [-5.0, 0.0, 20.87], [-4.7, 5.19, 21.39], [-6.5, 0.36, 21.82], [-8.29, 3.09, 21.82], [-5.77, 3.11, 22.37], [-9.02, 0.34, 22.37], [-7.2, 5.19, 22.82], [-7.52, 0.01, 23.25], [-7.28, 3.44, 23.25], [-7.4, 1.73, 23.76], [-8.76, 3.84, 24.18], [-5.64, 6.53, 24.18], [-8.05, 6.61, 24.83], [-6.35, 3.76, 24.83], [-4.89, 1.73, 24.97], [-9.75, 3.44, 25.56], [-0.03, 0.01, 25.57], [-9.69, 5.18, 26.07], [-5.83, 0.51, 26.94], [-8.96, 2.95, 26.94], [-2.13, 5.24, 46.31], [-0.83, 0.6, 46.28], [-3.29, 0.61, 44.63], [-1.48, 2.92, 43.46], [-1.29, 6.37, 42.44], [-9.88, 1.77, 41.28], [-2.35, 1.8, 39.64], [-3.84, 6.32, 39.58], [-1.29, 6.38, 36.22], [0.04, 1.68, 36.17], [-2.42, 1.71, 34.52], [-3.83, 6.33, 33.37], [-0.82, 0.57, 32.34], [-2.23, 5.17, 31.2], [-1.44, 2.92, 29.46], [-3.4, 0.52, 29.49], [-5.73, 0.63, 46.31], [-4.03, 2.91, 46.28], [-6.49, 2.91, 44.63], [-4.68, 5.22, 43.46], [-4.89, 1.76, 42.44], [-3.08, 4.07, 41.28], [-5.55, 4.1, 39.64], [-7.43, 1.71, 39.58], [-4.89, 1.77, 36.22], [-3.16, 3.98, 36.17], [-5.62, 4.02, 34.52], [-7.42, 1.72, 33.37], [-4.02, 2.86, 32.34], [-5.82, 0.57, 31.18], [-4.64, 5.2, 29.54], [-6.61, 2.84, 29.5], [-8.93, 2.94, 46.31], [-7.23, 5.21, 46.28], [-9.68, 5.22, 44.63], [-8.28, 0.61, 43.46], [-8.09, 4.07, 42.44], [-6.28, 6.37, 41.28], [-8.75, 6.4, 39.64], [-0.64, 4.02, 39.58], [-8.09, 4.08, 36.22], [-6.35, 6.29, 36.17], [-8.82, 6.32, 34.52], [-0.62, 4.02, 33.37], [-7.22, 5.17, 32.34], [-9.03, 2.85, 31.18], [-8.22, 0.6, 29.47], [0.19, 5.16, 29.57]], "relaxed_positions_A": [[-1.77, 2.94, 7.45], [-3.38, 0.5, 7.63], [-2.17, 5.19, 8.49], [-2.55, 0.02, 8.97], [-2.27, 3.44, 8.93], [-2.35, 1.73, 9.57], [-3.82, 3.76, 9.75], [-0.57, 6.61, 9.75], [-3.14, 6.53, 10.37], [-1.23, 3.81, 10.31], [-9.88, 1.72, 10.81], [-9.77, 3.45, 11.27], [-0.02, 0.0, 11.28], [0.29, 5.18, 11.74], [-1.51, 0.34, 12.21], [-3.29, 3.12, 12.21], [-0.81, 3.11, 12.72], [-4.01, 0.34, 12.74], [-2.2, 5.19, 13.2], [-2.5, 0.0, 13.68], [-2.3, 3.46, 13.68], [-2.4, 1.73, 14.17], [-3.78, 3.81, 14.64], [-0.62, 6.56, 14.64], [-3.12, 6.56, 15.12], [-1.28, 3.81, 15.12], [0.1, 1.73, 15.6], [0.2, 3.46, 16.08], [0.0, 0.0, 16.08], [0.3, 5.19, 16.56], [-1.48, 0.35, 17.04], [-3.32, 3.11, 17.04], [-0.82, 3.11, 17.52], [-3.98, 0.35, 17.52], [-2.2, 5.19, 17.99], [-2.5, 0.0, 18.48], [-2.3, 3.46, 18.48], [-2.4, 1.73, 18.96], [-3.78, 3.81, 19.43], [-0.62, 6.56, 19.43], [-3.12, 6.56, 19.92], [-1.28, 3.81, 19.92], [0.1, 1.73, 20.39], [0.2, 3.46, 20.87], [0.0, 0.0, 20.87], [0.3, 5.19, 21.36], [-1.5, 0.34, 21.82], [-3.3, 3.11, 21.82], [-0.79, 3.12, 22.34], [-4.01, 0.34, 22.34], [-2.2, 5.18, 22.82], [-2.52, 0.01, 23.28], [-2.28, 3.45, 23.28], [-2.4, 1.73, 23.74], [-3.75, 3.83, 24.21], [-0.65, 6.54, 24.21], [-3.08, 6.62, 24.81], [-1.32, 3.75, 24.81], [0.09, 1.72, 24.97], [-4.76, 3.45, 25.6], [-5.07, 0.02, 25.58], [-4.71, 5.19, 26.05], [-0.84, 0.52, 26.95], [-3.97, 2.94, 26.95], [-6.76, 2.94, 7.45], [-8.38, 0.5, 7.63], [-7.17, 5.19, 8.49], [-7.54, 0.02, 8.97], [-7.26, 3.44, 8.93], [-7.35, 1.73, 9.57], [-8.81, 3.76, 9.75], [-5.57, 6.61, 9.75], [-8.14, 6.53, 10.37], [-6.23, 3.81, 10.31], [-4.88, 1.72, 10.81], [-4.78, 3.45, 11.27], [-5.02, 0.0, 11.28], [-4.71, 5.18, 11.74], [-6.51, 0.34, 12.21], [-8.29, 3.12, 12.21], [-5.8, 3.11, 12.72], [-9.0, 0.34, 12.74], [-7.2, 5.19, 13.2], [-7.5, 0.0, 13.68], [-7.3, 3.46, 13.68], [-7.4, 1.73, 14.17], [-8.78, 3.81, 14.64], [-5.62, 6.56, 14.64], [-8.12, 6.56, 15.12], [-6.28, 3.81, 15.12], [-4.9, 1.73, 15.6], [-4.8, 3.46, 16.08], [-5.0, 0.0, 16.08], [-4.7, 5.19, 16.56], [-6.48, 0.35, 17.04], [-8.31, 3.11, 17.04], [-5.82, 3.11, 17.52], [-8.98, 0.35, 17.52], [-7.2, 5.19, 17.99], [-7.5, 0.0, 18.48], [-7.3, 3.46, 18.48], [-7.4, 1.73, 18.96], [-8.78, 3.81, 19.43], [-5.62, 6.56, 19.43], [-8.12, 6.56, 19.92], [-6.28, 3.81, 19.92], [-4.9, 1.73, 20.39], [-4.8, 3.46, 20.87], [-5.0, 0.0, 20.87], [-4.7, 5.19, 21.36], [-6.5, 0.35, 21.81], [-8.29, 3.1, 21.81], [-5.79, 3.12, 22.34], [-9.01, 0.34, 22.34], [-7.2, 5.19, 22.8], [-7.52, 0.01, 23.27], [-7.28, 3.45, 23.27], [-7.4, 1.73, 23.73], [-8.77, 3.84, 24.17], [-5.63, 6.53, 24.17], [-8.07, 6.61, 24.8], [-6.33, 3.76, 24.8], [-4.89, 1.73, 24.97], [-9.73, 3.44, 25.58], [-0.04, 0.01, 25.6], [-9.69, 5.18, 26.05], [-5.99, 0.52, 26.85], [-8.82, 2.93, 26.86], [-2.13, 5.24, 46.28], [-0.82, 0.6, 46.25], [-3.28, 0.61, 44.6], [-1.48, 2.92, 43.43], [-1.28, 6.37, 42.41], [-9.87, 1.76, 41.25], [-2.34, 1.79, 39.61], [-3.83, 6.32, 39.55], [-1.28, 6.38, 36.19], [0.05, 1.68, 36.14], [-2.42, 1.71, 34.5], [-3.82, 6.34, 33.35], [-0.82, 0.57, 32.3], [-2.22, 5.18, 31.16], [-1.45, 2.9, 29.44], [-3.39, 0.53, 29.43], [-5.72, 0.63, 46.28], [-4.02, 2.91, 46.25], [-6.48, 2.91, 44.6], [-4.68, 5.22, 43.43], [-4.88, 1.76, 42.41], [-3.08, 4.07, 41.25], [-5.54, 4.1, 39.61], [-7.43, 1.71, 39.55], [-4.88, 1.77, 36.19], [-3.15, 3.98, 36.14], [-5.62, 4.02, 34.5], [-7.41, 1.72, 33.34], [-4.01, 2.86, 32.3], [-5.81, 0.58, 31.15], [-4.66, 5.19, 29.55], [-6.6, 2.85, 29.45], [-8.92, 2.94, 46.28], [-7.22, 5.21, 46.25], [-9.68, 5.22, 44.6], [-8.27, 0.61, 43.43], [-8.08, 4.07, 42.41], [-6.28, 6.37, 41.25], [-8.74, 6.4, 39.61], [-0.63, 4.02, 39.55], [-8.08, 4.08, 36.19], [-6.35, 6.29, 36.14], [-8.82, 6.32, 34.5], [-0.62, 4.02, 33.35], [-7.22, 5.17, 32.3], [-9.02, 2.86, 31.15], [-8.23, 0.58, 29.46], [0.21, 5.16, 29.54]], "largest_force_eV_per_A": 0.063}, "run_times": ["structure search with the learned potential PET-MAD and D3 (176 atoms): 509 s on 16 vCPUs (Intel Xeon).", "r²SCAN+rVV10 potentials and edges of a bulk crystal in our DFT code (8 atoms): 9 s on 16 vCPUs (AMD EPYC).", "HSE06 band edges of a bulk crystal in our DFT code (8 atoms): 10 s on 16 vCPUs (Intel Xeon).", "r²SCAN+rVV10 relaxation of a slab in our DFT code, 3 runs (48 to 176 atoms): 42 to 457 s each on 16 vCPUs (AMD EPYC).", "r²SCAN+rVV10 single point of a slab in our DFT code (176 atoms): 532 s on 60 vCPUs (Intel Xeon).", "r²SCAN+rVV10 single point of a slab in our DFT code, 2 runs (48 to 128 atoms): 86 to 136 s each on 16 vCPUs (AMD EPYC)."]}